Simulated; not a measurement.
{"formula": "Y4ZnSn3", "space_group": "Pmm2", "property": "plasma frequency and Fermi velocity", "method": {"name": "r²SCAN", "program": "The DFT code and BoltzTraP2 26.3.1", "known_error": "In our tests on 28 metals, its plasma frequencies missed the measured ones by 13% in the median and were mostly too high, most of all in the magnets Fe and FeSn, at 1.7 and 2.6 times the measured."}, "notes": ["BoltzTraP2 interpolated the bands from 448 irreducible k-points. The sums over the Fermi surface are at 300 K, without spin–orbit coupling. The plasma frequency is Drude's, unscreened. All electrons are taken to have one mean free path λ, which isn't calculated. Correlations that make electrons heavier are left out.", "These are the figures of the magnetic order that is given, and can change much with that order."], "caution": "The crystal's structure or ground state is in some doubt; see the notes after the results.", "structure": {"cell": {"a": 4.269, "b": 4.437, "c": 11.315}, "sites": [["Y", "1a", 0, 0, 0], ["Y", "1b", 0, 0.5, 0.512], ["Y", "1c", 0.5, 0, 0.2823], ["Y", "1d", 0.5, 0.5, 0.7803], ["Zn", "1a", 0, 0, 0.7247], ["Sn", "1b", 0, 0.5, 0.2385], ["Sn", "1c", 0.5, 0, 0.5669], ["Sn", "1d", 0.5, 0.5, 0.0538]], "relaxed_in": "r²SCAN", "starting_structure": "a guess, made by putting other elements into a known structure and scaling its cell"}, "values": {"plasma_frequency_eV": 2.55, "rms_fermi_velocity_1e5_m_per_s": 3.27, "resistivity_times_mean_free_path_1e-16_ohm_m2": 27.0, "lowest_plasma_frequency_eV": 1.61, "highest_plasma_frequency_eV": 3.33, "resistivity_times_mean_free_path_along_best_axis_1e-16_ohm_m2": 16.4, "resistivity_times_mean_free_path_along_worst_axis_1e-16_ohm_m2": 57.9, "spin_polarisation_of_current_percent": 15}, "ground_state": {"method": "r²SCAN", "program": "dft", "energy_above_hull_meV_per_atom": 63, "magnetic_order": "ferromagnetic", "kind_of_order_is_decided_in_this_method": false}, "notes_on_the_results": {"notes": ["The plasma frequency is 3.33 eV along a, 2.40 along b and 1.61 along c, with a root mean square of 2.55.", "The resistivity times λ is 16.4 × 10⁻¹⁶ Ω m² along a, 30.7 along b and 57.9 along c, with a harmonic mean of 27.0.", "The mean plasma frequency is 1.93 eV for the majority spin and 1.66 eV for the minority spin, which add in squares. In these sums the two spins have 0.31 and 0.32 states per eV and atom, with root-mean-square velocities of 3.54 and 2.99 × 10⁵ m/s. With one relaxation time, the current's spin polarisation is 15%, in favour of the majority spin.", "The remaining notes are on the crystal's structure and ground state.", "The magnetic order is undecided, since a rougher run with opposed spins, which are slight within the atomic spheres, ended near or below parallel spins and wasn't followed up. DFT often gives a metal weak moments that the real one lacks, so this one's may not be real."]}, "run_times": {"this_property": ["r²SCAN single point with band energies, 5 runs (8 atoms, 384 k-points, spin-polarised): from 35 s to 53 s (both of those: bands at 320 k-points) on 16 vCPUs (AMD EPYC), summing to 3.5 min.", "BoltzTraP2, band interpolation and Boltzmann transport, 3 runs (8 atoms, 12 bands): from 4 s (72 irreducible k-points) to 5 s (448 irreducible k-points) on 4 vCPUs (AMD EPYC), summing to 13 s.", "Together these used 57 vCPU-minutes."]}}